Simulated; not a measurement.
{"material": "I4/mmm Bi₂O₂Se(112) on P6₃/mmc InGaO₃(0001)", "family": "junctions of semiconductors and insulators", "design": {"substrate": "InGaO3", "film": "Bi2O2Se", "fit": 1}, "method": "One abrupt interface between two stoichiometric slabs in vacuum, at 0 K, with the film strained to the substrate. Indices are on the axes of each space group's standard setting. Each crystal was relaxed beforehand in r²SCAN+rVV10 in VASP. The learned potential PET-MAD ranked its faces and endings, and with D3 chose the arrangement, and but for magnetic metals and some other magnets set the film's thinning and inner displacements and each slab's far face, which DFT holds as they are. r²SCAN+rVV10 in our DFT code (PAW, 480 eV, dipole correction) relaxed up to 6 Å on each side of the interface, and the same atoms of each slab alone, for up to three pairs of endings. The values are those of the pair with the highest work of separation less the cost of its two cuts, which is the potential's less what the bare slabs gain in DFT. Band edges are those of the unstrained bulk crystals in HSE06, plus any spin–orbit shift, lined up by the atoms' potentials in each slab's middle, and followed to the interface along any field there. The spin–orbit shifts of Bi₂O₂Se are HSE06's own, on that build. They're how far the whole zone's edges move, against the mean potential, when the coupling is turned on. The spin–orbit shifts of InGaO₃ are from r²SCAN in VASP.", "check_against_measurements": {"summary": "The valence offsets were compared with published measurements on 103 pairs, whatever face was measured, and the conduction offsets on 40, many of them derived from measured gaps. They were 0.91 and 0.93 eV off (root mean square). Half of the valence offsets were within 0.38 eV, but 19 missed by over 1 eV, and the worst by 3.9 eV. Sorted afterwards, those with a face that is said to be made neutral by a partly filled plane, or with a warning of a field, did no better than predicting no change, and those with a gap of over 6 eV were about 1.2 eV off. The work and the dipole are unchecked. About a fifth of the library was added after this comparison: most of its magnets, ordered alloys and semimetals, every crystal of over 24 atoms, and those with Pr, Nd or a noble gas.", "properties": {"valence offset": {"bar": "missed, with a mean error in a change of 0.92 eV, against a bar of 0.35 and 1.76 for predicting no change", "least_change_taken_as_resolved": "0.95 eV"}, "conduction offset": {"bar": "missed, with a mean error in a change of 0.70 eV, against a bar of 0.35 and 1.42 for predicting no change", "least_change_taken_as_resolved": "0.95 eV"}}}, "known_limit": "Our DFT code often warns that a k-mesh, which is shifted off Γ, lacks the crystal's symmetry. For 107 bulk crystals with that warning, the HSE06 gaps were within 0.1 eV of VASP's. Its effect on the slabs is untested.", "warnings": ["Nothing tests how far the two crystals would react in time, or whether this interface could be grown. Other faces, endings or oxygen contents can give very different values."], "caution": "Some of these results are doubtful; see the notes after them.", "substrate": {"formula": "InGaO3", "space_group": "P6_3/mmc", "lattice_lengths_A": [3.322, 3.322, 12.027], "face": "(0001)", "cells_in_the_ending": 2, "outer_planes_before_relaxing": "GaO, O₂ at 2.0 Å", "on_the_relaxed_bare_face": "each element's outermost atom lies at a depth of 0.0 Å for O, 0.7 Å for Ga and 3.5 Å for In", "hse06_gap_eV": 3.29, "r2scan_rvv10_gap_without_spin_orbit_coupling_eV": 2.19, "spin_orbit_coupling_included": true, "bare_ionisation_energy_eV": 8.0, "bare_electron_affinity_eV": 4.71}, "film": {"formula": "Bi2O2Se", "space_group": "I4/mmm", "lattice_lengths_A": [3.884, 3.884, 12.224], "face": "(112)", "cells_in_the_ending": 1, "outer_planes_before_relaxing": "Bi, O₂Se at 0.7 Å, Bi at 1.5 Å, Bi at 2.5 Å", "on_the_relaxed_bare_face": "each element's outermost atom lies at a depth of 0.0 Å for Bi, 0.3 Å for O and 0.4 Å for Se", "note": "The lattice lengths are the unstrained crystal's, and the bare levels the strained film's.", "hse06_gap_eV": 0.86, "r2scan_rvv10_gap_without_spin_orbit_coupling_eV": 0.85, "spin_orbit_coupling_included": true, "bare_ionisation_energy_eV": 5.28, "bare_electron_affinity_eV": 4.42}, "fit": "1 cell of Bi₂O₂Se(112) on 4 of InGaO₃(0001), with [1-10] along [01-10], in 38.2 Å² and 105 atoms; the film is strained by +4.7% and −0.9% in the plane and −1.1% along its normal", "values": {"valence_offset_eV": 1.94, "conduction_offset_eV": -0.49, "work_of_separation_J_per_m2": 1.05, "shortest_distance_across_A": 1.87, "interface_dipole_eV": -0.78, "alignment": "straddling (type I), with the lower conduction edge in Bi₂O₂Se and the higher valence edge in Bi₂O₂Se"}, "standard_errors": {}, "definitions": {"valence_offset_eV": "The film's valence edge less the substrate's.", "conduction_offset_eV": "The film's conduction edge less the substrate's.", "work_of_separation_J_per_m2": "The energy to part the interface into two relaxed slabs, with the film still strained.", "shortest_distance_across_A": "The shortest distance between an atom of the substrate and one of the film.", "interface_dipole_eV": "How far joining raises the film's levels against the substrate's, from where a common vacuum level puts them."}, "search": ["the learned potential PET-MAD, with D3's dispersion, relaxed 32 placings, and has a work of separation of 1.06 J/m² for this one", "InGaO₃(0001) is made neutral by a partly filled outer plane, and ends, before relaxing and in 2 cells of its face, in GaO, O₂ at 2.0 Å", "Bi₂O₂Se ends, before relaxing and in one cell of its face, in Bi, O₂Se at 0.7 Å, Bi at 1.5 Å, Bi at 2.5 Å"], "other_endings": [], "bonding": "shortest distance across 1.87 Å (O–Ga, the film's atom first); contacts within 1.17 times their covalent radii and 0.7 Å of both atoms' shortest: O–Ga 2.6 per nm² at 1.87 Å, Bi–O 5.2 per nm² at 2.23–2.29 Å, Se–Ga 2.6 per nm² at 2.36 Å", "structure": {"cell_A": [[-4.982, -2.877, 0.0], [3.322, -5.753, 0.0], [0.0, 0.0, 53.76]], "symbols": "Ga O O O In In O O Ga O Ga O O O In In O O Ga O Ga O O O In In O O O Ga Ga O O O In In O O Ga O Ga O O O In In O O Ga O Ga O O O In In O O O Ga Bi O O Se Bi Bi O O Se Bi Bi O O Se Bi Bi O O Se Bi Bi O O Se Bi Bi O O Se Bi Bi O O Se Bi Bi O O Se Bi Bi O O Se Bi", "substrate_atoms": 60, "positions_from_the_learned_potential_A": [[-1.29, -4.58, 7.36], [-2.06, -3.11, 6.66], [-0.04, -1.94, 9.22], [-1.62, -4.77, 9.14], [1.62, -2.9, 10.18], [-1.63, -2.86, 10.33], [1.65, -6.72, 11.34], [-3.31, -3.83, 11.26], [-1.66, -0.96, 13.26], [1.66, -2.88, 13.26], [-3.32, -3.84, 13.26], [-1.66, -2.88, 13.26], [-1.66, -0.96, 15.21], [-3.32, -3.84, 15.21], [1.66, -2.88, 16.27], [-1.66, -2.88, 16.27], [-0.0, -1.92, 17.32], [-1.66, -4.79, 17.32], [-0.0, -1.92, 19.27], [1.66, -2.88, 19.27], [-1.66, -4.79, 19.27], [-1.66, -2.88, 19.27], [0.01, -1.84, 21.23], [-1.71, -4.82, 21.2], [1.62, -2.92, 22.2], [-1.63, -2.88, 22.23], [1.58, -6.71, 23.39], [-3.22, -3.92, 23.39], [1.59, -3.12, 25.59], [-3.47, -4.19, 25.2], [-2.95, -1.71, 7.36], [-0.4, -5.99, 6.66], [1.62, -4.82, 9.22], [0.04, -7.65, 9.14], [3.28, -5.78, 10.18], [0.03, -5.73, 10.33], [-0.01, -3.84, 11.34], [-1.65, -6.7, 11.26], [-0.0, -3.84, 13.26], [0.0, 0.0, 13.26], [-1.66, -6.71, 13.26], [-0.0, -5.75, 13.26], [-0.0, -3.84, 15.21], [-1.66, -6.71, 15.21], [0.0, 0.0, 16.27], [-0.0, -5.75, 16.27], [1.66, -4.79, 17.32], [-0.0, -7.67, 17.32], [1.66, -4.79, 19.27], [0.0, 0.0, 19.27], [-0.0, -7.67, 19.27], [-0.0, -5.75, 19.27], [1.71, -4.84, 21.22], [-3.33, -1.93, 21.27], [-4.98, -2.88, 22.35], [-0.0, -5.7, 22.24], [-0.02, -3.81, 23.22], [-1.65, -6.66, 23.34], [-4.84, -2.87, 25.19], [-1.76, -6.75, 25.2], [-0.7, -1.98, 47.1], [-1.02, -4.11, 46.81], [1.3, -2.78, 46.81], [-0.56, -7.98, 46.75], [0.96, -4.86, 46.12], [-2.61, -4.43, 45.3], [1.98, -3.86, 44.41], [-0.42, -5.25, 44.41], [-0.89, -1.65, 44.41], [-0.91, -7.39, 43.71], [0.48, -4.04, 42.64], [0.08, -6.21, 41.91], [2.57, -4.78, 41.91], [-2.83, -4.06, 41.91], [-1.15, -1.2, 41.18], [-1.46, -6.44, 40.17], [3.13, -5.74, 39.44], [0.63, -7.18, 39.44], [0.22, -3.58, 39.44], [-3.09, -3.6, 38.71], [1.59, -5.97, 37.69], [-2.13, -2.39, 36.96], [0.36, -0.96, 36.96], [-1.71, -5.99, 36.96], [-0.04, -3.13, 36.23], [-3.66, -2.62, 35.21], [0.92, -1.92, 34.48], [-1.57, -3.36, 34.48], [1.34, -5.52, 34.48], [-1.97, -5.54, 33.75], [-0.61, -2.15, 32.74], [-1.01, -4.33, 32.01], [1.48, -2.89, 32.01], [-0.59, -7.92, 32.01], [0.88, -5.18, 31.18], [-2.63, -4.66, 30.29], [1.85, -3.82, 29.48], [-0.5, -5.33, 29.43], [-0.71, -1.67, 29.7], [-1.35, -7.88, 28.84], [0.33, -4.13, 27.66], [-0.34, -5.94, 26.07], [2.02, -5.41, 27.34], [-2.59, -3.55, 27.31], [-1.73, -1.1, 25.69]], "relaxed_positions_A": [[-1.29, -4.58, 7.36], [-2.06, -3.11, 6.66], [-0.04, -1.94, 9.22], [-1.62, -4.77, 9.14], [1.62, -2.9, 10.18], [-1.63, -2.86, 10.33], [1.65, -6.72, 11.34], [-3.31, -3.83, 11.26], [-1.66, -0.96, 13.26], [1.66, -2.88, 13.26], [-3.32, -3.84, 13.26], [-1.66, -2.88, 13.26], [-1.66, -0.96, 15.21], [-3.32, -3.84, 15.21], [1.66, -2.88, 16.27], [-1.66, -2.88, 16.27], [0.0, -1.92, 17.32], [-1.66, -4.79, 17.32], [0.0, -1.92, 19.27], [1.66, -2.88, 19.27], [-1.66, -4.79, 19.27], [-1.66, -2.88, 19.27], [0.0, -1.84, 21.23], [-1.71, -4.82, 21.19], [1.63, -2.92, 22.21], [-1.63, -2.88, 22.22], [1.57, -6.72, 23.41], [-3.21, -3.92, 23.36], [1.58, -3.12, 25.52], [-3.45, -4.19, 25.17], [-2.95, -1.71, 7.36], [-0.4, -5.99, 6.66], [1.62, -4.82, 9.22], [0.04, -7.65, 9.14], [3.28, -5.78, 10.18], [0.03, -5.73, 10.33], [-0.01, -3.84, 11.34], [-1.65, -6.7, 11.26], [0.0, -3.84, 13.26], [0.0, 0.0, 13.26], [-1.66, -6.71, 13.26], [0.0, -5.75, 13.26], [0.0, -3.84, 15.21], [-1.66, -6.71, 15.21], [0.0, 0.0, 16.27], [0.0, -5.75, 16.27], [1.66, -4.79, 17.32], [0.0, -7.67, 17.32], [1.66, -4.79, 19.27], [0.0, 0.0, 19.27], [0.0, -7.67, 19.27], [0.0, -5.75, 19.27], [1.72, -4.84, 21.22], [-3.33, -1.93, 21.26], [-4.97, -2.88, 22.38], [-0.0, -5.71, 22.25], [-0.03, -3.81, 23.21], [-1.65, -6.65, 23.33], [-4.83, -2.88, 25.12], [-1.76, -6.76, 25.2], [-0.71, -1.97, 47.1], [-1.02, -4.1, 46.8], [1.29, -2.77, 46.8], [-0.57, -7.97, 46.74], [0.95, -4.85, 46.12], [-2.61, -4.42, 45.29], [1.98, -3.85, 44.4], [-0.43, -5.24, 44.4], [-0.9, -1.64, 44.41], [-0.91, -7.38, 43.71], [0.47, -4.03, 42.64], [0.07, -6.2, 41.91], [2.56, -4.77, 41.91], [-2.83, -4.04, 41.91], [-1.16, -1.19, 41.18], [-1.46, -6.43, 40.16], [3.12, -5.73, 39.43], [0.63, -7.17, 39.43], [0.22, -3.57, 39.43], [-3.09, -3.59, 38.7], [1.59, -5.96, 37.69], [-2.13, -2.38, 36.96], [0.36, -0.95, 36.96], [-1.72, -5.98, 36.96], [-0.04, -3.12, 36.23], [-3.67, -2.61, 35.21], [0.92, -1.91, 34.48], [-1.58, -3.35, 34.48], [1.33, -5.51, 34.48], [-1.98, -5.53, 33.75], [-0.62, -2.14, 32.73], [-1.02, -4.32, 32.0], [1.47, -2.88, 32.0], [-0.6, -7.91, 32.0], [0.86, -5.16, 31.16], [-2.68, -4.63, 30.3], [1.85, -3.8, 29.48], [-0.48, -5.32, 29.39], [-0.68, -1.63, 29.65], [-1.34, -7.8, 28.8], [0.32, -4.11, 27.65], [-0.32, -5.97, 26.09], [2.08, -5.3, 27.25], [-2.61, -3.59, 27.29], [-1.7, -1.1, 25.7]], "largest_force_eV_per_A": 0.067}, "notes_on_the_results": {"warnings": ["InGaO₃'s bare levels, and so the dipole, are those of its partly filled plane, and may be far from a real surface's. So may the line-up, where the crystals hardly bond.", "The comparison with measurements had no search of the whole zone, and took every spin–orbit shift from r²SCAN, so it doesn't test how the edges of Bi₂O₂Se are found here."]}, "run_times": ["structure search with the learned potential PET-MAD and D3 (105 atoms): 234 s on 16 vCPUs (Intel Xeon).", "r²SCAN+rVV10 potentials and edges of a bulk crystal in our DFT code, 2 runs (5 to 10 atoms): 5 to 6 s each on 16 vCPUs (AMD EPYC).", "HSE06 band edges of a bulk crystal in our DFT code, 2 runs (5 to 10 atoms): 6 to 8 s each on 16 vCPUs (AMD EPYC).", "r²SCAN+rVV10 relaxation of a slab in our DFT code, 3 runs (45 to 105 atoms): 40 to 683 s each on 16 vCPUs (AMD EPYC, Intel Xeon).", "r²SCAN+rVV10 single point of a slab in our DFT code, 3 runs (45 to 105 atoms): 31 to 297 s each on 16 vCPUs (AMD EPYC, Intel Xeon).", "HSE06 band edges of InGaO₃, at listed points and over the zone, in our DFT code (10 atoms): 13 s on 16 vCPUs (AMD EPYC).", "HSE06 band edges of Bi₂O₂Se, at listed points and over the zone, in our DFT code (5 atoms): 14 s on 16 vCPUs (AMD EPYC).", "HSE06 band edges of Bi₂O₂Se over the zone, without and with spin–orbit coupling, each started from r²SCAN, in our DFT code (5 atoms): 34 s on 16 vCPUs (Intel Xeon)."]}